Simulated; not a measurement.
{"property": "how strain changes a point defect's energies", "host": "zinc-blende BN", "formula": "BN", "defect": "S on a site of N paired with a vacancy of B", "symbol": "S_N–v_B", "method": "Plane-wave PAW DFT, in a supercell of 256 sites with one k-point away from Γ, Gaussian smearing of 0.01 eV and no symmetry, at 0 K and without vibrations, dispersion or spin–orbit coupling. Each charge starts from its own lowest site, structure and spin, which a search of many sites, rebonded shapes and random moves had found in r²SCAN and HSE06, without strain and with an older build. Other low shapes or spins were tried again here, and any that came lower was taken. HSE06 relaxed the atoms to 0.005 eV/Å without strain, and to 0.01 at each strain of the series. DD-r²SCAN and r²SCAN each moved the atoms again, without strain. Each method has its own lattice and elastic constants, and its cutoff's middle is 510 eV in HSE06, 570 eV in DD-r²SCAN and 570 eV in r²SCAN. DD-r²SCAN is a dielectric-dependent global hybrid on r²SCAN, whose 22.4% of exact exchange is the inverse of r²SCAN's optical permittivity. G₀W₀ gives only the slope of the host's gap, on r²SCAN's orbitals and lattice and among 6×6×6 k-points. Each relaxed cell was searched for lower electronic states, with an open shell's net spin held. A strained one starts from the unstrained structure and magnetic order, so another form may come lower under strain. Dipoles come from the stress less the perfect supercell's, averaged over the defect's own symmetry. Charged formation energies have Kumagai and Oba's correction, with r²SCAN's static permittivity and its slope in the strain. Their dipoles take the band edge's own slope, in place of the program's estimated offset.", "known_error": "Against measurements, and as a share of their mean size, HSE06 missed the volumes of 12 dopants in Si, Ge, GaAs and diamond by 20% on average, the pressure shifts of 16 levels in Si, Ge, GaAs and InP by 19%, and the traceless dipoles of 6 defects in Si and diamond by 26%, with every clear sign right. Most of those levels' shifts are largely the band's own. No other host was checked, and so no oxide or nitride.", "definitions": "Strain and stress are positive in tension. The conventional cell's a lies along x and its b in the plane of x and y, and tensors are listed as xx, yy, zz, yz, xz and xy. The elastic dipole is minus the formation energy's slope in the strain, with the atoms' chemical potentials fixed. The relaxation volume is that energy's slope in the pressure, where 1 Å³ is 6.24 meV/GPa. It's the crystal's change of volume at a fixed number of sites. An atom's listed neighbours are only its nearest, and may leave out bonds that are over about a tenth longer. So these volumes and the series leave out the new site that a vacancy's atom may take elsewhere, which its formation volume and enthalpy would include. A charged defect's values depend on where its electrons go, and have the Fermi level tied to the valence band's top unless they name the conduction band. Where a strain splits either edge, dipoles and slopes take its mean, while the series takes the highest valence state and the lowest conduction one. Under biaxial strain the crystal is a film on the named plane with a free face, and under uniaxial stress a bar along the named direction with free sides, both by linear elasticity. Slopes are for the printed orientation under each equivalent plane or direction. The series takes at each sign the one that lowers the energy most, as if the defect could turn. Each charge is oriented and turned by itself, so the difference of two charges' printed slopes needn't be a level's.", "notes": ["By the search it can also take the charge 0 and +1, at which it wasn't strained."], "host_crystal": {"space_group": "F-43m", "a_b_c_Å": {"HSE06": [3.596, 3.596, 3.596], "DD-r²SCAN": [3.592, 3.592, 3.592], "r²SCAN": [3.61, 3.61, 3.61]}, "volume_per_atom_Å3": {"HSE06": 5.81, "DD-r²SCAN": 5.79, "r²SCAN": 5.88}, "bulk_modulus_GPa": {"HSE06": 404, "DD-r²SCAN": 411, "r²SCAN": 390}, "elastic_constants_in_HSE06_GPa": {"C11": 841, "C12": 186, "C44": 482}, "band_gap_eV": {"HSE06": 5.8, "DD-r²SCAN": 6.7, "r²SCAN": 5.0}, "gap_under_pressure_meV_per_GPa": {"HSE06": 3.3, "DD-r²SCAN": 3.8, "r²SCAN": 3.3, "G₀W₀": 5.0}, "dipole_to_add_per_unit_charge_for_the_conduction_band_in_HSE06_eV": [1.3, 1.3, 1.3, 0.0, 0.0, 0.0]}, "states": [{"charge": -1, "net_spin_μB": 1, "structure_in_HSE06": {"point_group_within_0.04_Å": "3m", "in_words": "One S has 3 B at 1.84 Å, and lies 0.40 Å from a site of N, which in the perfect crystal has 4 neighbours at a mean 1.56 Å. A site of B, which in the perfect crystal has 4 neighbours at a mean 1.56 Å, is empty, with 1 S at 1.16 Å and 3 N at 1.70 Å from its middle. The largest moments, in μB, are 0.30 on S, 0.14 on N, 0.14 on N and 0.14 on N.", "nearest_atoms_Å": ["S 0.33 -0.33 0.33", "N -1.29 -0.69 -1.29", "N 0.69 1.29 -1.29", "N -1.29 1.29 0.69", "B 1.51 -1.51 -0.45", "B -0.45 -1.51 1.51", "B 1.51 0.45 1.51"]}, "Bader_charges_and_volumes_in_HSE06": "S -0.97 e and 13.6 Å³; the perfect host's B +2.24 e and 1.5 Å³; the perfect host's N -2.24 e and 10.1 Å³", "elastic_dipole_eV": {"HSE06": [15.7, 15.7, 15.7, 10.1, -10.1, 10.1], "DD-r²SCAN": [16.2, 16.2, 16.2, 10.4, -10.4, 10.4], "r²SCAN": [16.2, 16.2, 16.2, 9.9, -9.9, 9.9]}, "relaxation_volume_Å3": {"HSE06": 6.2, "DD-r²SCAN": 6.3, "r²SCAN": 6.6}, "relaxation_volume_with_the_Fermi_level_at_the_conduction_band_Å3": {"HSE06": 5.7, "DD-r²SCAN": 5.7, "r²SCAN": 6.1}, "slopes_of_the_formation_energy": {"meV_per_%_of_biaxial_strain": {"(0 0 1), (0 1 0), (1 0 0)": {"HSE06": -244, "DD-r²SCAN": -254, "r²SCAN": -255}}, "meV_per_%_of_strain_under_uniaxial_stress": {"[1 1 0], [1 0 -1], [0 1 1]": {"HSE06": -224, "DD-r²SCAN": -232, "r²SCAN": -227}, "[1 -1 0], [0 1 -1], [1 0 1]": {"HSE06": -23, "DD-r²SCAN": -25, "r²SCAN": -30}}}}, {"charge": -2, "net_spin_μB": 0, "structure_in_HSE06": {"point_group_within_0.04_Å": "3m", "in_words": "One S has 3 B at 1.78 Å, and lies 0.26 Å from a site of N, which in the perfect crystal has 4 neighbours at a mean 1.56 Å. A site of B, which in the perfect crystal has 4 neighbours at a mean 1.56 Å, is empty, with 1 S at 1.29 Å and 3 N at 1.73 Å from its middle.", "nearest_atoms_Å": ["S -0.37 -0.37 -0.37", "N -0.63 1.37 1.37", "N 1.37 -0.63 1.37", "N 1.37 1.37 -0.63", "B 0.46 -1.49 -1.49", "B -1.49 0.46 -1.49", "B -1.49 -1.49 0.46"]}, "Bader_charges_and_volumes_in_HSE06": "S -1.27 e and 14.1 Å³", "elastic_dipole_eV": {"HSE06": [22.5, 22.5, 22.5, -5.5, -5.5, -5.5], "DD-r²SCAN": [23.4, 23.4, 23.4, -5.6, -5.6, -5.6], "r²SCAN": [22.3, 22.3, 22.3, -5.5, -5.5, -5.5]}, "relaxation_volume_Å3": {"HSE06": 8.9, "DD-r²SCAN": 9.1, "r²SCAN": 9.2}, "relaxation_volume_with_the_Fermi_level_at_the_conduction_band_Å3": {"HSE06": 7.9, "DD-r²SCAN": 7.9, "r²SCAN": 8.1}, "slopes_of_the_formation_energy": {"meV_per_%_of_biaxial_strain": {"(0 0 1), (0 1 0), (1 0 0)": {"HSE06": -351, "DD-r²SCAN": -367, "r²SCAN": -352}}, "meV_per_%_of_strain_under_uniaxial_stress": {"[1 1 0], [0 1 1], [1 0 1]": {"HSE06": -122, "DD-r²SCAN": -129, "r²SCAN": -122}, "[1 -1 0], [1 0 -1], [0 1 -1]": {"HSE06": -232, "DD-r²SCAN": -241, "r²SCAN": -232}}}}], "levels": [{"transition": "(-1/-2)", "above_the_valence_band_eV": {"HSE06": 3.41, "DD-r²SCAN": 3.76, "r²SCAN": 2.88}, "growth_of_its_distance_from_the_valence_band_meV_per_GPa": {"HSE06": 17, "DD-r²SCAN": 17, "r²SCAN": 16}, "growth_of_its_distance_from_the_conduction_band_meV_per_GPa": {"HSE06": -14, "DD-r²SCAN": -14, "r²SCAN": -12}}], "agreement_of_the_methods": "Each of the defect's volumes and slopes has 3 methods. Of the 12 that aren't close to zero, they agree on every sign, and their range is a median 5% of the largest size. They agree on the order of the charges' volumes.", "series_in_HSE06": {"hydrostatic_pressure": {"volume_change_%": [-1.5, 0.0, 1.5], "pressure_GPa": [6.24, 0.0, -5.89], "band_gap_eV": [5.824, 5.805, 5.784], "charge_-1": {"change_in_formation_energy_meV": [233, 0, -238], "mean_distance_from_S_to_its_3_nearest_B_Å": [1.829, 1.836, 1.843], "mean_distance_from_an_empty_site_of_B_to_its_neighbours_Å": [1.547, 1.563, 1.579]}, "charge_-2": {"change_in_formation_energy_meV": [337, 0, -340], "mean_distance_from_S_to_its_3_nearest_B_Å": [1.777, 1.784, 1.791], "mean_distance_from_an_empty_site_of_B_to_its_neighbours_Å": [1.604, 1.618, 1.633]}, "(-1/-2)_above_the_valence_band_eV": [3.511, 3.407, 3.305]}, "biaxial_strain_on_(0 0 1)_unless_another_is_named": {"strain_%": [-2.0, -1.0, 0.0, 1.0, 2.0], "stress_GPa": [-20.32, -9.8, 0.0, 9.12, 17.6], "volume_change_per_unit_strain": 1.56, "band_gap_eV": [5.566, 5.687, 5.805, 5.522, 5.257], "rise_of_the_valence_top_beyond_its_mean_slope_meV": [110, 52, 0, 95, 186], "what_spin–orbit_coupling_would_add_to_that_rise_meV": [-1, -1, 0, -8, -7], "charge_-1": {"change_in_formation_energy_meV": [336, 182, 0, -351, -721], "mean_distance_from_S_to_its_3_nearest_B_Å": [1.821, 1.829, 1.836, 1.843, 1.849], "mean_distance_from_an_empty_site_of_B_to_its_neighbours_Å": [1.532, 1.547, 1.563, 1.581, 1.599]}, "charge_-2": {"change_in_formation_energy_meV": [459, 242, 0, -548, -1100], "mean_distance_from_S_to_its_3_nearest_B_Å": [1.77, 1.777, 1.784, 1.791, 1.799], "mean_distance_from_an_empty_site_of_B_to_its_neighbours_Å": [1.589, 1.603, 1.618, 1.634, 1.65]}, "(-1/-2)_above_the_valence_band_eV": [3.53, 3.467, 3.407, 3.209, 3.028]}, "uniaxial_stress_along_[1 1 0]_unless_another_is_named": {"strain_%": [-1.0, 0.0, 1.0], "stress_GPa": [-9.84, 0.0, 9.25], "volume_change_per_unit_strain": 0.79, "band_gap_eV": [5.718, 5.805, 5.655], "rise_of_the_valence_top_beyond_its_mean_slope_meV": [53, 0, 47], "what_spin–orbit_coupling_would_add_to_that_rise_meV": [-7, 0, -7], "charge_-1": {"direction": ["[1 -1 0]", null, "[1 1 0]"], "change_in_formation_energy_meV": [-39, 0, -273], "mean_distance_from_S_to_its_3_nearest_B_Å": [1.834, 1.836, 1.841], "mean_distance_from_an_empty_site_of_B_to_its_neighbours_Å": [1.556, 1.563, 1.572]}, "charge_-2": {"direction": ["[1 1 0]", null, "[1 -1 0]"], "change_in_formation_energy_meV": [13, 0, -332], "mean_distance_from_S_to_its_3_nearest_B_Å": [1.782, 1.784, 1.789], "mean_distance_from_an_empty_site_of_B_to_its_neighbours_Å": [1.612, 1.618, 1.627]}, "(-1/-2)_above_the_valence_band_eV": [3.459, 3.407, 3.349]}}, "run_times": ["r²SCAN relaxation and search for lower states of the perfect supercell, in the DFT code (256 atoms): 100 s on 8 vCPUs (AMD EPYC).", "r²SCAN relaxation, in the DFT code, 5 runs (255 atoms): 65 to 173 s each on 8 vCPUs (AMD EPYC 9755, Intel Xeon 6975P-C, Intel Xeon Platinum 8488C).", "HSE06 relaxation and search for lower states of the perfect supercell, in the DFT code (256 atoms): 29 s on one H200.", "HSE06 relaxation and search for lower states, in the DFT code, 2 runs (255 atoms): 34 to 37 s each on one H100.", "HSE06 relaxations and searches for lower states under strain of the perfect supercell, in the DFT code (256 atoms): 44 s on one H100.", "HSE06 relaxations and searches for lower states under strain of the perfect supercell, in the DFT code, 3 runs (256 atoms): 42 to 103 s each on one H200.", "HSE06 relaxations and searches for lower states under strain, in the DFT code, 2 runs (255 atoms): 184 to 208 s each on one H100.", "DD-r²SCAN relaxation and search for lower states of the perfect supercell, in the DFT code (256 atoms): 29 s on one H200.", "DD-r²SCAN relaxation and search for lower states, in the DFT code, 2 runs (255 atoms): 35 to 36 s each on one H100.", "r²SCAN relaxation and search for lower states, in the DFT code, 2 runs (255 atoms): 172 to 365 s each on 8 vCPUs (AMD EPYC 9755)."]}